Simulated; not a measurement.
{"formula": "Bi2Mo2O7(TeO3)2", "space_group": "P-1", "property": "Bader charges", "method": {"name": "r²SCAN, with Bader's analysis of the density", "program": "our DFT code", "known_error": "In our tests on over 100 crystals, our DFT code's and VASP's mean charges of an element differed by 0.01 e in the median, and by about 0.3 e at most, in perchlorates, where our DFT code's match a calculation with all the electrons."}, "notes": ["Sites are numbered by element in the order of the structure's list, and are given only where an element's atoms differ by 0.05 e or more.", "A Bader charge is not an oxidation state: in a salt it's usually smaller, and in an alloy it also counts how the atoms share the space.", "Our own script averages the atoms' charges, and gives any maximum of the density on a bond between two like atoms of a non-metal or metalloid to those atoms.", "The values leave out spin–orbit coupling.", "The remaining notes are on the crystal's structure and ground state.", "With spin–orbit coupling a gap in r²SCAN is usually too narrow, so it needn't be nearer the real one than the gap without."], "caution": "The crystal's structure or ground state is in some doubt; see the notes after the results.", "structure": {"cell": {"a": 6.634, "b": 6.998, "c": 11.781, "alpha": 89.86, "beta": 97.8, "gamma": 94.67}, "sites": [["Bi", "2i", 0.1196, 0.4084, 0.3555], ["Bi", "2i", 0.2754, 0.865, 0.8815], ["Mo", "2i", 0.245, 0.887, 0.1836], ["Mo", "2i", 0.3883, 0.3594, 0.7057], ["Te", "2i", 0.2482, 0.3941, 0.0485], ["Te", "2i", 0.3481, 0.8076, 0.5651], ["O", "2i", 0.0167, 0.0946, 0.8492], ["O", "2i", 0.0736, 0.3248, 0.1587], ["O", "2i", 0.1284, 0.6529, 0.4884], ["O", "2i", 0.1497, 0.4416, 0.7222], ["O", "2i", 0.1981, 0.8382, 0.6865], ["O", "2i", 0.2163, 0.6653, 0.0471], ["O", "2i", 0.293, 0.6564, 0.2744], ["O", "2i", 0.3168, 0.0415, 0.3003], ["O", "2i", 0.3332, 0.2305, 0.5789], ["O", "2i", 0.3373, 0.04, 0.0675], ["O", "2i", 0.4215, 0.1741, 0.8123], ["O", "2i", 0.4922, 0.5845, 0.8607], ["O", "2i", 0.5055, 0.4029, 0.3752]], "relaxed_in": "r²SCAN", "starting_structure": "a guess, made by putting other elements into another crystal's structure, and relaxing or resizing it with learned potentials"}, "values": {"mean_charges_e": {"Bi": 2.13, "Mo": 2.8, "Te": 2.4, "O": -1.13}, "charges_of_unlike_sites_e": {"O1": -0.97, "O2": -1.23, "O3": -1.23, "O4": -1.0, "O5": -1.23, "O6": -1.26, "O7": -1.18, "O8": -0.96, "O9": -0.93, "O10": -1.13, "O11": -1.08, "O12": -1.23, "O13": -1.22}, "mean_basin_volumes_Å3": {"Bi": 17.2, "Mo": 9.1, "Te": 17.4, "O": 13.9}}, "ground_state": {"method": "r²SCAN", "program": "our DFT code", "energy_above_hull_meV_per_atom": 1, "magnetic_order": "none"}, "notes_on_the_results": {"notes": ["The remaining notes are on the crystal's structure and ground state.", "The ground state's band edges weren't searched for again with spin–orbit coupling, so its gap with that may be too wide.", "Without spin–orbit coupling, a wide gap in r²SCAN of an oxide of Bi is typically within about 10% of the measured edge of absorption."]}, "run_times": {"this_property": ["Our DFT code, r²SCAN single point with Bader charges (38 atoms, 80 k-points): 53 s on 16 vCPUs (AMD EPYC)."]}}